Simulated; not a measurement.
{"material": "Pn-3m Ag₂O(110) on F-43m ThNiSn(110)", "family": "junctions of semiconductors and insulators", "design": {"substrate": "ThNiSn", "film": "Ag2O", "fit": 1}, "method": "One abrupt interface between two stoichiometric slabs in vacuum, at 0 K, with the film strained to the substrate. Indices are on the axes of each space group's standard setting. Each crystal was relaxed beforehand in r²SCAN+rVV10 in VASP. The learned potential PET-MAD ranked its faces and endings, and with D3 chose the arrangement, and but for magnetic metals and some other magnets set the film's thinning and inner displacements and each slab's far face, which DFT holds as they are. r²SCAN+rVV10 in our DFT code (PAW, 480 eV, dipole correction) relaxed up to 6 Å on each side of the interface, and the same atoms of each slab alone, for up to three pairs of endings. The values are those of the pair with the highest work of separation less the cost of its two cuts, which is the potential's less what the bare slabs gain in DFT. Band edges are those of the unstrained bulk crystals in HSE06, plus any spin–orbit shift from r²SCAN in VASP, lined up by the atoms' potentials in each slab's middle, and followed to the interface along any field there.", "check_against_measurements": {"summary": "The valence offsets were compared with published measurements on 103 pairs, whatever face was measured, and the conduction offsets on 40, many of them derived from measured gaps. They were 0.91 and 0.93 eV off (root mean square). Half of the valence offsets were within 0.38 eV, but 19 missed by over 1 eV, and the worst by 3.9 eV. Sorted afterwards, those with a face that is said to be made neutral by a partly filled plane, or with a warning of a field, did no better than predicting no change, and those with a gap of over 6 eV were about 1.2 eV off. The work and the dipole are unchecked. About a fifth of the library was added after this comparison: most of its magnets, ordered alloys and semimetals, every crystal of over 24 atoms, and those with Pr, Nd or a noble gas.", "properties": {"valence offset": {"bar": "missed, with a mean error in a change of 0.92 eV, against a bar of 0.35 and 1.76 for predicting no change", "least_change_taken_as_resolved": "0.95 eV"}, "conduction offset": {"bar": "missed, with a mean error in a change of 0.70 eV, against a bar of 0.35 and 1.42 for predicting no change", "least_change_taken_as_resolved": "0.95 eV"}}}, "known_limit": "Our DFT code often warns that a k-mesh, which is shifted off Γ, lacks the crystal's symmetry. For 107 bulk crystals with that warning, the HSE06 gaps were within 0.1 eV of VASP's. Its effect on the slabs is untested.", "warnings": ["Nothing tests how far the two crystals would react in time, or whether this interface could be grown. Other faces, endings or oxygen contents can give very different values."], "caution": "Some of these results are doubtful; see the notes after them.", "substrate": {"formula": "ThNiSn", "space_group": "F-43m", "lattice_lengths_A": [6.542, 6.542, 6.542], "face": "(110)", "cells_in_the_ending": 1, "outer_planes_before_relaxing": "ThNiSn, ThNiSn at 2.3 Å", "on_the_relaxed_bare_face": "each element's outermost atom lies at a depth of 0.0 Å for Sn, 0.1 Å for Th and 0.3 Å for Ni", "hse06_gap_eV": 0.23, "r2scan_rvv10_gap_without_spin_orbit_coupling_eV": 0.43, "spin_orbit_coupling_included": true, "bare_ionisation_energy_eV": 3.74, "bare_electron_affinity_eV": 3.5}, "film": {"formula": "Ag2O", "space_group": "Pn-3m", "lattice_lengths_A": [4.729, 4.729, 4.729], "face": "(110)", "cells_in_the_ending": 1, "outer_planes_before_relaxing": "Ag, Ag₂O₂ at 1.7 Å (the cut goes through a plane of Ag₂, and leaves it partly filled, with Ag)", "on_the_relaxed_bare_face": "each element's outermost atom lies at a depth of 0.0 Å for Ag and 0.8 Å for O", "note": "The lattice lengths are the unstrained crystal's, and the bare levels the strained film's.", "hse06_gap_eV": 1.03, "r2scan_rvv10_gap_without_spin_orbit_coupling_eV": 0.24, "spin_orbit_coupling_included": true, "bare_ionisation_energy_eV": 4.78, "bare_electron_affinity_eV": 3.75}, "fit": "1 cell of Ag₂O(110) on 1 of ThNiSn(110), with [001] along [1-10], in 30.3 Å² and 72 atoms; the film is strained by −2.2% and −2.2% in the plane and +4.3% along its normal", "values": {"valence_offset_eV": -0.87, "conduction_offset_eV": -0.08, "work_of_separation_J_per_m2": 4.65, "shortest_distance_across_A": 1.97, "interface_dipole_eV": 0.17, "alignment": "between types I and II, as the two conduction edges are nearly level"}, "standard_errors": {"valence_offset_eV": 0.2, "conduction_offset_eV": 0.2, "interface_dipole_eV": 0.2}, "definitions": {"valence_offset_eV": "The film's valence edge less the substrate's.", "conduction_offset_eV": "The film's conduction edge less the substrate's.", "work_of_separation_J_per_m2": "The energy to part the interface into two relaxed slabs, with the film still strained.", "shortest_distance_across_A": "The shortest distance between an atom of the substrate and one of the film.", "interface_dipole_eV": "How far joining raises the film's levels against the substrate's, from where a common vacuum level puts them.", "standard_errors": "Rough allowances for tied endings, a field in a slab, charge in r²SCAN's bands or a semimetal's gap on the k-mesh. They aren't statistical, and leave out the method's own error."}, "search": ["the learned potential PET-MAD, with D3's dispersion, relaxed 32 placings, and has a work of separation of 4.67 J/m² for this one", "ThNiSn ends, before relaxing and in one cell of its face, in ThNiSn, ThNiSn at 2.3 Å", "Ag₂O ends, before relaxing and in one cell of its face, in Ag, Ag₂O₂ at 1.7 Å (the cut goes through a plane of Ag₂, and leaves it partly filled, with Ag)"], "other_endings": [], "bonding": "shortest distance across 1.97 Å (O–Ni, the film's atom first); contacts within 1.17 times their covalent radii and 0.7 Å of both atoms' shortest: O–Ni 3.3 per nm² at 1.97 Å, O–Th 9.9 per nm² at 2.16–2.32 Å, Ag–Ni 3.3 per nm² at 2.65 Å, Ag–Sn 9.9 per nm² at 2.76–3.31 Å", "structure": {"cell_A": [[4.626, 0.0, 0.0], [0.0, 6.542, 0.0], [0.0, 0.0, 60.48]], "symbols": "Th Ni Sn Th Ni Sn Th Ni Sn Th Ni Sn Th Ni Sn Th Ni Sn Th Ni Sn Th Ni Sn Th Ni Sn Th Ni Sn Ag Ag Ag O O Ag Ag Ag Ag O O Ag Ag Ag Ag O O Ag Ag Ag Ag O O Ag Ag Ag Ag O O Ag Ag Ag Ag O O Ag Ag Ag Ag O O Ag", "substrate_atoms": 30, "positions_from_the_learned_potential_A": [[2.31, 3.35, 7.75], [4.62, 1.61, 7.89], [2.31, 0.12, 7.63], [4.62, 0.03, 9.96], [2.31, 4.89, 9.99], [0.0, 3.31, 10.0], [2.31, 3.27, 12.31], [4.63, 1.64, 12.31], [2.31, 0.0, 12.31], [0.0, 6.54, 14.62], [2.31, 4.91, 14.62], [0.0, 3.27, 14.62], [2.31, 3.27, 16.93], [0.0, 1.64, 16.93], [2.31, 0.0, 16.93], [0.0, 0.0, 19.25], [2.31, 4.91, 19.25], [0.0, 3.27, 19.25], [2.31, 3.27, 21.56], [0.0, 1.64, 21.56], [2.31, 0.0, 21.56], [0.0, 0.0, 23.87], [2.31, 4.91, 23.87], [0.0, 3.27, 23.87], [2.31, 3.26, 26.18], [0.0, 1.62, 26.13], [2.32, 0.02, 26.17], [0.06, 0.33, 28.96], [2.33, 4.95, 28.29], [4.59, 3.63, 28.43], [2.6, 0.01, 52.85], [4.23, 4.75, 51.77], [4.23, 1.79, 51.74], [0.62, 6.54, 52.02], [2.85, 3.27, 51.99], [1.82, 3.28, 50.24], [1.57, 6.54, 50.14], [4.07, 1.65, 48.49], [4.07, 4.91, 48.48], [0.71, 3.28, 48.49], [2.82, 0.01, 48.48], [1.77, 0.0, 46.72], [1.78, 3.27, 46.72], [4.09, 4.9, 44.98], [4.09, 1.64, 44.98], [0.69, 0.0, 44.98], [2.85, 3.27, 44.98], [1.77, 3.27, 43.23], [1.78, 0.0, 43.24], [4.09, 1.63, 41.49], [4.09, 4.91, 41.49], [0.69, 3.27, 41.49], [2.85, 0.0, 41.49], [1.77, 0.0, 39.75], [1.78, 3.27, 39.75], [4.09, 4.9, 38.0], [4.09, 1.64, 38.0], [0.69, 0.0, 38.0], [2.85, 3.27, 38.0], [1.77, 3.27, 36.26], [1.78, 0.0, 36.26], [4.01, 1.63, 34.61], [4.0, 4.9, 34.53], [0.62, 3.27, 34.58], [2.74, 6.54, 34.42], [1.52, 0.0, 32.73], [1.95, 3.32, 32.89], [3.91, 4.69, 31.57], [4.12, 2.05, 31.77], [0.2, 0.07, 31.09], [2.39, 0.29, 29.0], [2.09, 3.06, 30.14]], "relaxed_positions_A": [[2.31, 3.35, 7.75], [4.62, 1.61, 7.89], [2.31, 0.12, 7.63], [4.62, 0.03, 9.96], [2.31, 4.89, 9.99], [0.0, 3.31, 10.0], [2.31, 3.27, 12.31], [4.63, 1.64, 12.31], [2.31, 0.0, 12.31], [0.0, 6.54, 14.62], [2.31, 4.91, 14.62], [0.0, 3.27, 14.62], [2.31, 3.27, 16.93], [0.0, 1.64, 16.93], [2.31, 0.0, 16.93], [0.0, 0.0, 19.25], [2.31, 4.91, 19.25], [0.0, 3.27, 19.25], [2.31, 3.27, 21.56], [0.0, 1.64, 21.56], [2.31, 0.0, 21.56], [0.0, 0.0, 23.87], [2.31, 4.91, 23.87], [0.0, 3.27, 23.87], [2.32, 3.24, 26.18], [0.01, 1.61, 26.09], [2.32, 0.02, 26.17], [0.06, 0.43, 28.94], [2.33, 5.02, 28.31], [4.62, 3.76, 28.37], [2.61, 0.02, 52.8], [4.23, 4.76, 51.72], [4.23, 1.8, 51.69], [0.62, 6.55, 51.97], [2.86, 3.28, 51.95], [1.82, 3.28, 50.19], [1.57, 6.54, 50.09], [4.07, 1.66, 48.44], [4.07, 4.92, 48.43], [0.72, 3.29, 48.44], [2.82, 0.02, 48.43], [1.78, 0.01, 46.67], [1.78, 3.28, 46.68], [4.09, 4.91, 44.93], [4.09, 1.64, 44.93], [0.7, 0.01, 44.93], [2.86, 3.28, 44.93], [1.78, 3.28, 43.19], [1.78, 0.01, 43.19], [4.09, 1.64, 41.44], [4.09, 4.92, 41.44], [0.7, 3.28, 41.44], [2.86, 0.01, 41.44], [1.78, 0.01, 39.7], [1.78, 3.28, 39.7], [4.09, 4.91, 37.96], [4.09, 1.64, 37.95], [0.7, 0.01, 37.95], [2.86, 3.28, 37.95], [1.78, 3.28, 36.21], [1.78, 0.01, 36.21], [4.0, 1.63, 34.58], [4.01, 4.93, 34.49], [0.61, 3.28, 34.54], [2.73, 6.55, 34.38], [1.49, 0.03, 32.69], [1.95, 3.41, 32.87], [3.91, 4.74, 31.46], [4.11, 2.15, 31.74], [0.13, 0.17, 31.08], [2.38, 0.31, 29.02], [2.01, 3.14, 30.14]], "largest_force_eV_per_A": 0.038}, "notes_on_the_results": {"warnings": ["Alone, the slab of ThNiSn has states deep in its gap, as a face that isn't fully reconstructed does. Its bare levels, the dipole and the work may therefore be far from a real surface's, and so may the line-up where the crystals hardly bond.", "Ag₂O's bare levels, and so the dipole, are those of its partly filled plane, and may be far from a real surface's. So may the line-up, where the crystals hardly bond.", "In r²SCAN's narrower gaps the two crystals' bands overlap, so charge that passes between them may make the offsets too small.", "The joined cell has rearranged, moving an atom of O in Ag₂O by 4.1 Å, and another search could end elsewhere.", "The crystals have begun to react or mix, and the values include that. These atoms have lost at least half of their shortest bonds to their own crystal, and are bonded to the other: 1 Ag of Ag₂O (from O to Sn), 1 Ag of Ag₂O (from O to Th), 1 O of Ag₂O (from Ag to Ni) and 1 Ag of Ag₂O (from O to Ni).", "Alone, the slab of Ag₂O has rearranged, moving an atom of Ag by 1.2 Å. Its bare levels are that slab's, and the work is measured against it."]}, "run_times": ["structure search with the learned potential PET-MAD and D3 (72 atoms): 124 s on 16 vCPUs (Intel Xeon).", "r²SCAN+rVV10 potentials and edges of a bulk crystal in our DFT code, 2 runs (3 to 6 atoms): 4 to 6 s each on 16 vCPUs (AMD EPYC).", "HSE06 band edges of a bulk crystal in our DFT code, 2 runs (3 to 6 atoms): 6 to 14 s each on 16 vCPUs (AMD EPYC).", "r²SCAN+rVV10 relaxation of a slab in our DFT code, 3 runs (30 to 72 atoms): 88 to 699 s each on 16 vCPUs (Intel Xeon).", "r²SCAN+rVV10 single point of a slab in our DFT code, 3 runs (30 to 72 atoms): 43 to 223 s each on 16 vCPUs (Intel Xeon)."]}